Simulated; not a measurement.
{"film": "amorphous In–Ga–Zn oxide (In:Ga:Zn = 1:4:1)", "defect": "one added Cl", "series": "Added Cl atoms in amorphous In–Ga–Zn oxide (In:Ga:Zn = 1:4:1), from site to site", "method": "Plane-wave PAW DFT in our DFT code, at the one k-point (¼, ¼, ¼) and at the film's own fixed lattice. r²SCAN found the structures, with the middle of a smooth cutoff at 330 eV in the searches and then at 540 eV. HSE06, DD-PBE0 and HISS are single points at those structures, at 510 eV. DD-PBE0 has 1/ε∞ = 0.294 of exact exchange, by the film's calculated ε∞, and HISS is a double range-separated hybrid. An even number of electrons was relaxed without spin, and then tested for a lower magnetic state in r²SCAN, but not in the hybrids. \"HSE06, relaxed\" is no single point, but has each structure converged again in HSE06. At each charge DFT relaxed starting structures about the site. Where a first round of those gave a form of the wanted sort, with an even number of electrons, a learned potential proposed more. The lowest form of that sort was taken, which needn't be the lowest in the cell. Where hops were searched, it then settled, step by step, into any lower minimum that it reaches with its charge kept, either over less than 0.2 eV or, if that minimum is no hop away, by a way no higher than its lowest hop. The film wasn't annealed about it. Only the ion Cl⁻ was searched, between the film's atoms or in the place of an O that it pushes out. The first starts lay within about 3.5 Å of the chosen O, and were followed wherever they relaxed to. A hop moves the defect by over 1.5 Å, or changes which anions are bonded to each other. It keeps its charge all the way, and in r²SCAN has a barrier back of at least 0.15 eV. Ways on which the charge leaves for a band weren't aimed at, and don't count. A move of under 2.5 Å counts only if the ion both loses a metal and gains one. Changing places with an O was hardly searched. A hop may only cross the void that it's in, and leaving that can take several times as much, so the lowest doesn't show how mobile it is. A hop's barrier is r²SCAN's highest saddle over the start, with no zero-point energy or correction for images. Where it has several, those within 0.1 eV of that one were tested too, and some lower ones, as where its prefactor is large. Its rate adds the waiting time over any of them that lengthens the wait by a quarter or more in some method. An untested one may still be the slowest. A rate is along that one way, and counts no time in any minimum but the start. A hop's end may fall further. A single hop may be undone, so these aren't the activation energies of diffusion. Climbing-image nudged elastic bands (NEBs) ran towards the likeliest neighbouring minima. A saddle was sought at each hump, and any that converged was relaxed down both sides, until saddles, or NEBs with no hump, joined the two ends, or a few rounds had run. The lowest hops found are given, with each sort of end in turn. Rates are from harmonic transition-state theory with quantum modes and no thermal expansion, times Skodje and Truhlar's tunnelling factor for a parabolic barrier. A prefactor is one saddle's rate divided by exp(−barrier/kT), so it includes the zero-point energy, which the barrier leaves out. Every method's rate has r²SCAN's prefactor, in which any other mode within 15 cm⁻¹ of zero counts as 15. The modes are the whole cell's, at the lower cutoff. Structures and charges are r²SCAN's. A way that was still unjoined after a few rounds of NEBs was dropped, unless those put it under every joined hop, in which case more were run. In, Ga and Zn count as bonded to O, F or N within 2.65, 2.35 and 2.5 Å, and to Cl within 0.35 more. Two anions are bonded within 2.1 Å, or 2.3 with Cl. A metal's count of O leaves out an added O₂. Its bond to O is broken or made if it passes that length by 0.15 Å on both sides.", "film's_making": "The film is modelled by 8 cubic, periodic and stoichiometric cells of 174 atoms, with no surface and no hydrogen of their own. A learned potential cooled each from a melt, at 10 K/ps from 1,900 to 700 K, at no pressure. r²SCAN relaxed the cells to zero pressure, though a cube keeps a shear stress of about 1 GPa, and aged them: it put a vacancy (neutral, and +2) or a proton at each O, or a hydride beside each metal atom, relaxed, undid that and relaxed again, and kept any form that was over 0.04 eV lower with no O–O or metal–metal bond. A wider search can still find lower ones. A sputtered or ALD film isn't made so, and its structure may differ.", "known_errors": "At 14 sites of seven such defects in two compositions, r²SCAN's search was repeated with about twice the starts and paths. Two, of F and Cl in an O's place, found lower starts and hadn't ended. Of the others' 14 lowest barriers, eight stayed within 0.05 eV, and six fell, by 3 to 23%, so a lower hop is often missed. Converged again in cells four times as large, in r²SCAN at the lower cutoff, 13 barriers moved by 0.06 eV (root mean square; 4% of their mean), and one of them by about 20%. Another, which moves 26 atoms, didn't converge there. At the same structures, 94 r²SCAN barriers, none of them O₂'s, differed in VASP by 0.05 eV (root mean square; 4% of their mean), and the oxide ion's by 9%. Against the RPA at the same structures, 131 barriers of F, Cl, N₂ and the oxide ion differed by 8% in r²SCAN, 4% in HSE06, 5% in DD-PBE0 and 14% in HISS (root mean squares, over their mean of 1.3 eV). These defects' prefactors weren't tested, and nor was the harmonic approximation.", "lab_check": "We know of no measured barrier or rate that is surely this defect's, so these values are unchecked.", "cell": {"atoms": "In12 Ga48 Zn12 O102", "side_Å": 12.95, "film's_density_g/cm³": 5.53}, "site": "cell 3, site 134, an O that was chosen at random, apart from its cell's others", "charges": [{"charge": "−1", "start": {"it_is": "a chloride ion", "its_anions": [{"atom": "Cl", "its_metals_(and_how_many_O_each_has)": "Zn at 2.50 Å (4 O), In at 2.60 Å (4 O), Zn at 2.66 Å (4 O)", "Bader_charge_e": -0.7}]}, "search": "42 relaxations at neighbouring places, 45 NEBs and 52 saddles, some of which may be the same", "hops": [{"hop": "Cl moves to another place", "its_move_Å": 2.1, "its_metals": {"kept": "In", "lost": "Zn2", "gained": "Ga"}, "saddles_on_the_way": 2, "film's_change": {"furthest_move": "Cl by 2.10 Å", "move_over_0.5_Å": "1 Cl, 4 O, 1 In and 1 Ga", "bonds_broken": "2 In–O and 2 Ga–O", "bonds_made": "3 In–O, 1 Ga–O and 1 Zn–O"}, "saddle": {"its_unstable_mode_moves_most": "Cl", "its_anions": [{"atom": "Cl", "its_metals_(and_how_many_O_each_has)": "Ga at 2.43 Å (4 O), In at 2.61 Å (4 O), Zn at 2.81 Å (4 O)", "Bader_charge_e": -0.7}], "atoms_within_3.5_Å_of_the_moving_Cl_xyz": "Cl 0.00 0.00 0.00; Ga -0.16 -0.43 -2.39; In -2.58 -0.42 0.05; Zn 1.52 -2.34 -0.31; O 1.07 1.67 2.00; Ga 1.95 -0.03 2.13; O -2.24 1.34 1.29; O 2.67 -1.01 0.71; O -2.11 -0.72 -1.92; O 0.36 -2.15 -1.98; O 1.52 0.25 -2.53; Ga -0.75 1.99 2.16; O -2.28 -2.25 0.83; O 0.84 -1.19 3.08; Zn -0.88 -2.55 2.11", "imaginary_wavenumber_cm⁻¹": 54}, "end": {"it_is": "a chloride ion", "its_anions": [{"atom": "Cl", "its_metals_(and_how_many_O_each_has)": "Ga at 2.29 Å (3 O), In at 2.67 Å (4 O)", "Bader_charge_e": -0.68}]}, "end_over_the_start_eV": {"r²SCAN": 0.13, "HSE06": 0.25, "DD-PBE0": 0.28, "HISS": 0.3, "HSE06, relaxed": 0.23}, "barrier_eV": {"r²SCAN": 0.44, "HSE06": 0.56, "DD-PBE0": 0.59, "HISS": 0.65, "HSE06, relaxed": 0.51}, "barrier's_range_across_methods": {"eV": 0.21, "percent_of_their_mean": 39}, "repeats": [{"method": "Exact exchange with RPA correlation in our DFT code, on r²SCAN's orbitals, with a screening cutoff of 200 eV and at the same k-point and structures. The program warns of so coarse a mesh, but in one InGaZnO₄ cell a 2×2×2 one moved a level and two barriers of vacancies or H by under 0.01 eV (about 1% of a barrier).", "barrier_eV": 0.57}], "zero-point_change_eV": -0.04, "rates": {"100 °C": {"prefactor_THz": 36.0, "log10_of_the_rate_per_second": {"r²SCAN": 7.6, "HSE06": 6.0, "DD-PBE0": 5.6, "HISS": 4.7, "HSE06, relaxed": 6.6}, "range_in_decades": 2.9}, "250 °C": {"prefactor_THz": 33.0, "log10_of_the_rate_per_second": {"r²SCAN": 9.3, "HSE06": 8.2, "DD-PBE0": 7.8, "HISS": 7.2, "HSE06, relaxed": 8.6}, "range_in_decades": 2.1}, "400 °C": {"prefactor_THz": 32.0, "log10_of_the_rate_per_second": {"r²SCAN": 10.2, "HSE06": 9.3, "DD-PBE0": 9.1, "HISS": 8.6, "HSE06, relaxed": 9.7}, "range_in_decades": 1.6}}}, {"hop": "Cl moves to another place", "its_move_Å": 2.92, "its_metals": {"kept": "Zn", "lost": "InZn", "gained": "GaZn"}, "saddles_on_the_way": 2, "film's_change": {"furthest_move": "Cl by 2.92 Å", "move_over_0.5_Å": "1 Cl, 4 O and 1 Zn", "bonds_broken": "1 Ga–O and 1 Zn–O", "bonds_made": "1 Ga–O"}, "saddle": {"its_unstable_mode_moves_most": "Cl", "its_anions": [{"atom": "Cl", "its_metals_(and_how_many_O_each_has)": "Zn at 2.33 Å (3 O), Ga at 2.59 Å (4 O), Zn at 2.78 Å (4 O)", "Bader_charge_e": -0.7}], "atoms_within_3.5_Å_of_the_moving_Cl_xyz": "Cl 0.00 0.00 0.00; Zn 2.16 -0.15 0.86; Ga 0.13 -0.74 -2.48; O 1.12 -0.93 2.32; O 1.13 0.74 -2.43; Zn -0.68 -0.25 2.69; O -2.29 0.24 1.67; O -1.65 2.00 -1.31; Ga 0.15 2.16 -1.95; O -1.17 -1.97 -1.98; In -2.37 1.93 0.60; Zn -2.77 -1.39 0.76; Zn 0.02 -3.29 0.51; O 1.32 -2.20 -2.31", "imaginary_wavenumber_cm⁻¹": 71}, "end": {"it_is": "a chloride ion", "its_anions": [{"atom": "Cl", "its_metals_(and_how_many_O_each_has)": "Zn at 2.37 Å (3 O), Zn at 2.38 Å (4 O), Ga at 2.65 Å (4 O)", "Bader_charge_e": -0.66}]}, "end_over_the_start_eV": {"r²SCAN": 1.33, "HSE06": 1.38, "DD-PBE0": 1.38, "HISS": 1.4, "HSE06, relaxed": 1.38}, "barrier_eV": {"r²SCAN": 1.51, "HSE06": 1.55, "DD-PBE0": 1.55, "HISS": 1.54, "HSE06, relaxed": 1.55}, "barrier's_range_across_methods": {"eV": 0.04, "percent_of_their_mean": 2}, "zero-point_change_eV": 0.01, "rates": {"100 °C": {"prefactor_THz": 4.9, "log10_of_the_rate_per_second": {"r²SCAN": -7.7, "HSE06": -8.2, "DD-PBE0": -8.2, "HISS": -8.1, "HSE06, relaxed": -8.2}, "range_in_decades": 0.5}, "250 °C": {"prefactor_THz": 5.6, "log10_of_the_rate_per_second": {"r²SCAN": -1.8, "HSE06": -2.2, "DD-PBE0": -2.2, "HISS": -2.1, "HSE06, relaxed": -2.2}, "range_in_decades": 0.4}, "400 °C": {"prefactor_THz": 6.0, "log10_of_the_rate_per_second": {"r²SCAN": 1.5, "HSE06": 1.2, "DD-PBE0": 1.2, "HISS": 1.2, "HSE06, relaxed": 1.2}, "range_in_decades": 0.3}}}], "barriers_of_the_other_hops_that_were_found,_in_r²SCAN_at_the_lower_cutoff_eV": [2.63, 2.67, 3.09], "notes": ["While its hops were searched, it settled 0.11 eV under the first search's lowest form, in r²SCAN, and they start from there.", "r²SCAN's search also met a minimum 0.23 eV under the start, with the defect 3.7 Å away and 10 of the atoms moved by over 0.5 Å."]}], "note_on_the_runs": "A run of rough relaxations has up to four, with the time of all and the steps of the longest.", "run_times": ["rough r²SCAN relaxations of a search, in our DFT code, 12 runs (175 atoms): 362 to 1,706 s each on 4 vCPUs (AMD EPYC, AMD EPYC 9755, Intel Xeon).", "rough r²SCAN bands, with their saddles and descents, in our DFT code, 45 runs (175 atoms): 268 to 5,799 s each on 4 vCPUs (AMD EPYC, AMD EPYC 9755, Intel Xeon).", "r²SCAN saddle search and single point, in our DFT code, 2 runs (175 atoms): 311 to 417 s each on 8 vCPUs (Intel Xeon).", "single points in HSE06, DD-PBE0, HISS, with the search for lower states, in our DFT code, 4 runs (175 atoms): 40 to 48 s each on one H100.", "HSE06 saddle search and single point, in our DFT code, 2 runs (175 atoms): 26 to 57 s each on one H100.", "r²SCAN relaxation and single point, in our DFT code, 2 runs (175 atoms): 194 to 275 s each on 8 vCPUs (AMD EPYC, Intel Xeon).", "HSE06 relaxation and single point, in our DFT code, 2 runs (175 atoms): 23 s each on one H100.", "the whole cell's rough r²SCAN force constants, by finite differences, in our DFT code, 3 runs (175 atoms): 179 to 186 s each on one H100.", "single point with r²SCAN, then the RPA, in our DFT code, 2 runs (175 atoms): 97 to 99 s each on one H100."]}